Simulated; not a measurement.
{"series": "Adsorption of CO on the hydroxylated (100) faces of Si and Ge", "what_changes": "the share of Ge", "about": "These values are gathered from the members' own records, and the series may have further members that aren't given here. A pair of members is compared in the methods that have both. The methods disagree on it if two put it in opposite orders, each by more than any stated margin, and it's otherwise too close to tell if one is within that margin. Signs are counted likewise. A percentage is null where the mean size is within the margin. Agreement between methods doesn't show that they're right.", "quantities": [{"quantity": "adsorption energy, in eV", "methods_and_checks": ["Plane-wave PAW DFT, with one adsorbate in a periodic slab's cell. A learned potential proposed the poses, r²SCAN+rVV10 relaxed the best, and the other functionals took its lowest structure, which they relaxed again on metals and left as it was elsewhere, so another form may be lower in them. Each value is for the lowest structure found in which the adsorbate stays whole, counted from the clean slab and the free adsorbate, and is negative for binding. A member that reacted in every start, or in effect in its lowest structure, is missing. Reactions weren't searched for and no barrier was calculated, so a member with no remark on a lower product may be only metastable too. Members can also differ in their cell, as each one's coverage shows, and unlike surfaces in their slab's thickness and in how fully they're ended."], "members": [{"member": "Si(100)-(2×1), with one OH and one H on each dimer, and every OH on the same side of the row", "note": "0.8 per nm²; no bond to the surface; counted from a metastable form of the clean slab; the search also met a lower product of a reaction, at -0.48 eV in r²SCAN+rVV10; its class is unchecked against measurements", "r²SCAN+rVV10": -0.21, "rev-vdW-DF2": -0.21, "RPBE-D3": -0.2, "HSE06-D3": -0.24, "ωB97M-V": -0.2}, {"member": "Si₀.₅Ge₀.₅(100), with OH on each dimer's Si and H on its Ge, on alternate sides of the row", "note": "0.8 per nm²; no bond to the surface; the search also met a lower product of a reaction, at -0.44 eV in r²SCAN+rVV10; its class is unchecked against measurements", "r²SCAN+rVV10": -0.22, "rev-vdW-DF2": -0.22, "RPBE-D3": -0.21, "HSE06-D3": -0.25, "ωB97M-V": -0.21}, {"member": "Ge(100)-(2×1), with one OH and one H on each dimer, and every OH on the same side of the row", "note": "0.8 per nm²; no bond to the surface; the search also met a lower product of a reaction, at -1.20 eV in r²SCAN+rVV10; its class is unchecked against measurements", "r²SCAN+rVV10": -0.22, "rev-vdW-DF2": -0.2, "RPBE-D3": -0.2, "HSE06-D3": -0.23, "ωB97M-V": -0.2}], "agreement": {"margin": 0.05, "all methods": {"on_each_member's_sign": {"agree": 3, "disagree": 0}, "on_each_pair's_order": {"agree": 0, "disagree": 0, "too_close_to_tell": 3}}, "rev-vdW-DF2 against r²SCAN+rVV10": {"on_each_member's_sign": {"agree": 3, "disagree": 0}, "on_each_pair's_order": {"agree": 0, "disagree": 0, "too_close_to_tell": 3}, "mean_difference": 0.00667, "mean_absolute_difference_as_percent_of_the_mean_size": 3.1, "mean_absolute_difference_in_changes_between_members_as_percent_of_their_mean_size": null}, "RPBE-D3 against r²SCAN+rVV10": {"on_each_member's_sign": {"agree": 3, "disagree": 0}, "on_each_pair's_order": {"agree": 0, "disagree": 0, "too_close_to_tell": 3}, "mean_difference": 0.0133, "mean_absolute_difference_as_percent_of_the_mean_size": 6.2, "mean_absolute_difference_in_changes_between_members_as_percent_of_their_mean_size": null}, "HSE06-D3 against r²SCAN+rVV10": {"on_each_member's_sign": {"agree": 3, "disagree": 0}, "on_each_pair's_order": {"agree": 0, "disagree": 0, "too_close_to_tell": 3}, "mean_difference": -0.0233, "mean_absolute_difference_as_percent_of_the_mean_size": 10.8, "mean_absolute_difference_in_changes_between_members_as_percent_of_their_mean_size": null}, "ωB97M-V against r²SCAN+rVV10": {"on_each_member's_sign": {"agree": 3, "disagree": 0}, "on_each_pair's_order": {"agree": 0, "disagree": 0, "too_close_to_tell": 3}, "mean_difference": 0.0133, "mean_absolute_difference_as_percent_of_the_mean_size": 6.2, "mean_absolute_difference_in_changes_between_members_as_percent_of_their_mean_size": null}}}]}